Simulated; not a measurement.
{"formula": "Ra2LuSbO6", "space_group": "Fm-3m", "property": "orbital make-up of the electronic states", "method": {"name": "r²SCAN, with Löwdin's projections of the states", "program": "our DFT code", "known_error": "In our tests on 61 crystals, our DFT code and VASP agreed within 0.05 eV on a centre and 1 point on a share nine times in ten, but another choice of orbitals often changes a share by 10 to 60% of itself, and typically moves a centre by 0.1 eV, or by 0.3 for an early metal's d and 0.7 for a metal's p."}, "notes": ["Our DFT code projects the states on free atoms' orbitals, made orthogonal by Löwdin's method, and our own script averages over energy, so counts and shares are approximate.", "A shell's centre is the mean energy of the middle 80% of its filled states, over all its element's atoms, and its marks are the means around their 10% and 90% points. Its count includes its share of the bonds, so a formally empty shell has one too.", "What a shell has below the lowest energy that is counted, as in the 2s bands of N, O and F, is left out, so its count can be short.", "Energies are from the valence-band top, and states are counted down to −12 eV, or −17 for Sb 5s. A shell may have gaps between its marks, so its centre is a mean and needn't be a level. Weight in a distant band can pull a mark far out, and the centre too.", "The shares of the highest filled and the lowest empty state are means over any states that are degenerate with them. Those within 0.3 eV can differ, since a flatter band nearby can outweigh that state.", "The empty d shell of Ra is projected on for the shares, and not for the counts.", "The d shells of Ra and Lu are wide enough to take in part of the neighbours' states, so their weight in the filled states can be too high.", "r²SCAN puts Lu's filled 4f levels too high, so their centre is too shallow, and their share of the highest filled states can be too high.", "These states are calculated without spin–orbit coupling, which would split Lu 4f and Sb 5p.", "The remaining notes are on the crystal's structure and ground state.", "Nearly all the compounds of Ra from which the hull is built are copies of like elements' compounds, so a missing competing phase is likelier than usual.", "The gap in r²SCAN is typically 20 to 30% too narrow, by our tests."], "caution": "Some of these results are doubtful; see the notes after them.", "structure": {"cell": {"a": 8.456}, "sites": [["Ra", "8c", 0.25, 0.25, 0.25], ["Lu", "4a", 0, 0, 0], ["Sb", "4b", 0.5, 0.5, 0.5], ["O", "24e", 0.2622, 0, 0]], "relaxed_in": "r²SCAN", "starting_structure": "a guess, made by putting other elements into another crystal's structure, with its cell estimated from like compounds, by learned potentials and a fit to DFT's volumes"}, "values": {"filled_shells": {"Lu 5d": {"electrons_per_atom": 1.4, "centre_eV": -2.61, "lower_mark_eV": -7.5, "upper_mark_eV": -1.1}, "Lu 4f": {"electrons_per_atom": 14.0, "centre_eV": -1.75, "lower_mark_eV": -2.0, "upper_mark_eV": -1.1}, "Sb 5s": {"electrons_per_atom": 0.7, "centre_eV": -7.36, "lower_mark_eV": -7.7, "upper_mark_eV": -7.2}, "Sb 5p": {"electrons_per_atom": 1.1, "centre_eV": -4.06, "lower_mark_eV": -5.0, "upper_mark_eV": -3.2}, "O 2p": {"electrons_per_atom": 5.2, "centre_eV": -1.6, "lower_mark_eV": -4.6, "upper_mark_eV": -0.3}}, "shares_within_0.3_eV_of_the_valence_band_top_percent": {"O 2p": 91, "Lu 4f": 5, "Ra 6d": 1, "the rest": 2}, "shares_within_0.3_eV_of_the_conduction_band_bottom_percent": {"Sb 5s": 27, "O 2p": 23, "the rest": 50}, "shares_of_the_highest_filled_state_percent": {"O 2p": 99, "the rest": 1}, "shares_of_the_lowest_empty_state_percent": {"Sb 5s": 26, "O 2p": 20, "the rest": 54}}, "ground_state": {"method": "r²SCAN", "program": "our DFT code", "energy_above_hull_meV_per_atom": 0, "magnetic_order": "none"}, "notes_on_the_results": {"notes": ["The rest of the states lies in shells that aren't named, such as most elements' outer s, or in no orbital, as between the atoms. At the conduction-band bottom it is so large that the named shells are a poor description. Most metals' empty p shells aren't projected on, so their neighbours' counts and shares take in part of that weight."]}, "run_times": {"this_property": ["Our DFT code, r²SCAN single point with density of states, 2 runs (10 atoms, 5×5×5 k-mesh, 12×12×12 k-mesh for the density of states): 10 to 16 s each on 16 vCPUs (Intel Xeon).", "Of these, the runs added for the analysis of the shells (methods run: r²SCAN) used 4.3 vCPU-minutes.", "Of these, the runs added for the analysis of the band edges (methods run: r²SCAN) used 2.7 vCPU-minutes.", "A calculation may also rest on runs that weren't added for it."]}}